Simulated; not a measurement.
{"property": "segregation of a dopant, solute or vacancy to a planar fault", "host": "Ge", "host_structure": "diamond-cubic", "fault": "extrinsic stacking fault on (1 1 1)", "guest": "interstitial Cr, at a charge of +1", "series": ["Interstitials at the extrinsic stacking fault on (1 1 1) in diamond-cubic Ge"], "definition": "A segregation energy is that of the cell with the guest at a site, less that with it at the reference, 10.3 Å from the fault's middle. A negative one means that the fault binds the guest. The cell has a uniform background of opposite charge, and no free carriers. The record is for this charge alone, which needn't be the stable one.", "method": "r²SCAN in VASP 6.6.1, with plane waves and PAW, in a fixed periodic cell of 168 sites, in which the faults lie 23 Å apart and the guest 13.9 Å from its images. The learned potential PET-MAD, which knows no charge, relaxed 16 starts, in the empty spheres and bonds near the fault and far from it. r²SCAN relaxed every atom from 14 starts, among them the potential's lowest forms, shaken and without symmetry. It took the PAW files Ge and Cr_pv, and our own optimiser moved the atoms. Any Bader charges are critic2's, on VASP's grid, and any moments are within the PAW spheres. The plane waves had a cutoff of 350 eV, with Gaussian smearing of 0.01 eV, and energies are taken to zero width. The k-mesh was 2×2×1, shifted off Γ. Each final structure was run with and without spin, unless it had closed shells and a gap of over 0.4 eV, and the lower state kept. HSE06 and PBEsol repeated the main sites as single points on r²SCAN's structures, at 350 and 350 eV. The structures were scaled by 1.004 for PBEsol, which brings the pure host to that functional's own volume. HSE06 began from r²SCAN's spin, at the one k-point (¼, ¼, ¼) and with a coarser grid for the orbitals, and its energies add r²SCAN's change from those to its own mesh and grid. There is no spin–orbit coupling, and no vibration or temperature. Neighbours are listed out to 3.00 Å, or to 1.22 times the nearest one's distance if that is more. The clean fault's and the perfect crystal's values are from smaller cells, with their own meshes and cutoffs. VASP's warning BRMIX is harmless where it comes from starting a charged cell with neutral atoms' densities.", "known_errors": "No segregation energy has been checked against a measurement. Wider or longer cells moved ten guests' energies by 0.003 eV (3%) on average, and at most by 0.019. A search with about three times the starts, and harder shakes, changed one of 32 cases drawn at random by over 0.01 eV: an interstitial H, by 0.08. None of those guests had a lone pair. Any checks and tests that are quoted were made in another program, our DFT code, on like cells. On 33 cases in semiconductors, the two programs' segregation energies differed on average by 0.005 eV (2%) in r²SCAN and 0.004 (2%) in HSE06, and at most by 0.04 of 1.5 eV.", "segregation_energy_on_the_lowest_site_found_in_or_beside_the_fault_eV": {"r2SCAN": -0.074, "HSE06": -0.112, "PBEsol": -0.007}, "agreement": "A method is within 0.01 of zero, so the sign is unsure. They span 0.105, or 163% of their mean size.", "sites": [{"height_ang": -0.45, "segregation_energy_eV": {"r2SCAN": -0.039, "HSE06": -0.033, "PBEsol": -0.04}, "r2SCAN": {"neighbours_ang": "3 Ge at 2.570, 1 Ge at 2.600, 2 Ge at 2.856, 1 Ge at 2.859, 3 Ge at 2.896", "bader_charge_e": 0.7, "moment_muB": 3.86, "gap_on_a_mesh_that_misses_the_band_edges_eV": 0.78}}, {"height_ang": -3.29, "segregation_energy_eV": {"r2SCAN": 0.251}, "r2SCAN": {"neighbours_ang": "2 Ge at 2.412, 4 Ge at 2.658, 2 Ge at 2.673", "bader_charge_e": 0.7, "moment_muB": 3.65, "gap_on_a_mesh_that_misses_the_band_edges_eV": 0.62}}, {"height_ang": -3.31, "segregation_energy_eV": {"r2SCAN": -0.074, "HSE06": -0.112, "PBEsol": -0.007}, "r2SCAN": {"neighbours_ang": "1 Ge at 2.685, 2 Ge at 2.691, 1 Ge at 2.697, 2 Ge at 2.704, 2 Ge at 3.118, 1 Ge at 3.125, 2 Ge at 3.141, 1 Ge at 3.148", "bader_charge_e": 0.8, "moment_muB": 3.98, "gap_on_a_mesh_that_misses_the_band_edges_eV": 0.74}}, {"height_ang": -6.16, "segregation_energy_eV": {"r2SCAN": -0.028}, "r2SCAN": {"neighbours_ang": "1 Ge at 2.571, 2 Ge at 2.577, 1 Ge at 2.584, 2 Ge at 2.868, 2 Ge at 2.878, 2 Ge at 2.886", "bader_charge_e": 0.7, "moment_muB": 3.86, "gap_on_a_mesh_that_misses_the_band_edges_eV": 0.76}}, {"height_ang": 10.27, "role": "the reference", "stands_at_eV": 0.0, "r2SCAN": {"neighbours_ang": "4 Ge at 2.578, 4 Ge at 2.875, 2 Ge at 2.879", "bader_charge_e": 0.7, "moment_muB": 3.86, "gap_on_a_mesh_that_misses_the_band_edges_eV": 0.79}}], "clean_fault_r2SCAN": {"energy_mJ_per_m2": 71.8, "expansion_along_the_normal_ang": 0.043, "volume_for_each_site_ang3": 22.95}, "perfect_crystal_r2SCAN": {"space_group": "Fd-3m (227)", "unstrained_cell_to_which_the_indices_refer": {"a_ang": 5.68, "b_ang": 5.68, "c_ang": 5.68, "alpha": 90.0, "beta": 90.0, "gamma": 90.0}, "bulk_modulus_at_fixed_shape_and_sites_GPa": 73, "unstrained_gap_on_its_own_denser_mesh_eV": 0.37}, "structures_r2SCAN": {"about": "The atoms are those nearest the guest, in Å from it, with z along the fault's normal.", "cell_ang": [[12.049, -6.957, 0.0], [0.0, 13.913, 0.0], [0.0, 0.0, 22.998]], "at_a_height_of_-3.31_ang": ["Cr 0.000 0.000 0.000", "Ge 0.002 -2.370 -1.261", "Ge -2.054 1.195 -1.260", "Ge 2.058 1.193 -1.260", "Ge 0.001 -2.366 1.294", "Ge -2.051 1.193 1.294", "Ge 2.054 1.191 1.294", "Ge -2.024 -1.163 -2.066", "Ge 2.026 -1.164 -2.066", "Ge 0.001 2.345 -2.066", "Ge -2.023 -1.162 2.101", "Ge 2.025 -1.164 2.102", "Ge 0.001 2.344 2.101"], "at_the_reference": ["Cr 0.000 0.000 0.000", "Ge -0.001 2.429 0.863", "Ge 0.000 -0.001 -2.578", "Ge -2.104 -1.215 0.863", "Ge 2.103 -1.217 0.862", "Ge 0.000 2.347 -1.658", "Ge -2.033 -1.175 -1.658", "Ge 2.033 -1.175 -1.658", "Ge 2.031 1.172 1.667", "Ge -2.033 1.173 1.667", "Ge 0.000 -2.347 1.667"]}, "run_times": ["r²SCAN relaxation of the perfect crystal, in VASP (2 atoms): 169 s on 16 vCPUs (AMD EPYC).", "r²SCAN relaxation of a fault, with single points of it and of the perfect crystal, in VASP (14 atoms): 325 s on 32 vCPUs (AMD EPYC).", "a search of a guest's sites and forms on the learned potential PET-MAD (168 atoms): 127 s on 16 vCPUs (AMD EPYC).", "r²SCAN runs of the wide cell without a guest, in VASP, 2 runs (168 atoms): 380 to 1,621 s each on 32 vCPUs (AMD EPYC).", "r²SCAN relaxation and single point of a guest at one site, in VASP, 14 runs (169 atoms): 4,652 to 14,171 s each on 32 vCPUs (AMD EPYC, Intel Xeon).", "HSE06 single points on r²SCAN's structures, in VASP, 3 runs (169 atoms): 2,876 to 4,903 s each on 32 vCPUs (AMD EPYC).", "PBEsol search for the perfect crystal's volume, in VASP (2 atoms): 15 s on 16 vCPUs (AMD EPYC).", "PBEsol single points on r²SCAN's structures, in VASP, 3 runs (169 atoms): 811 to 1,773 s each on 32 vCPUs (AMD EPYC)."]}